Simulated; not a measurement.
{"solid": "TaI5", "about": "A crystal that was tested as a rival to conductors in their atomic layer deposition. It may be unstable, or no solid at these temperatures. It was relaxed from a database's structure, with no shaking. No other forms were searched, so this needn't be the lowest or the usual one.", "method": "Plane-wave PAW DFT, with no Hubbard U or spin–orbit coupling. rev-vdW-DF2 made the structures, and the other functionals are single points on those. Each energy had a search for lower electronic states, and is extrapolated to no smearing. optB88-vdW is close kin to rev-vdW-DF2, so their agreement shows little, and RPBE has no dispersion, which leaves layered and molecular crystals strained or unbound. Every functional's thermal terms come from rev-vdW-DF2's harmonic phonons (by phonopy), at a fixed volume, with no electronic, magnetic or configurational entropy. Melting, sublimation and other changes of phase are ignored.", "lab_check": "This sort of solid hasn't been checked against measurements here.", "formation_in_eV_an_atom": {"from": "solid Ta and I₂ as an ideal gas at 1 bar", "static_energy": {"rev-vdW-DF2": -0.777, "r²SCAN+rVV10": -0.861, "optB88-vdW": -0.855, "RPBE": -0.446}, "agreement_on_that": "The methods agree on the sign, and range over 0.41 eV an atom, or 56% of their mean.", "enthalpy_at_298_K": {"rev-vdW-DF2": -0.761, "r²SCAN+rVV10": -0.845, "optB88-vdW": -0.839, "RPBE": -0.429}, "free_energy_at_200_°C": {"rev-vdW-DF2": -0.451, "r²SCAN+rVV10": -0.536, "optB88-vdW": -0.529, "RPBE": -0.12}, "free_energy_at_300_°C": {"rev-vdW-DF2": -0.388, "r²SCAN+rVV10": -0.473, "optB88-vdW": -0.466, "RPBE": -0.057}, "free_energy_at_400_°C": {"rev-vdW-DF2": -0.326, "r²SCAN+rVV10": -0.411, "optB88-vdW": -0.404, "RPBE": 0.005}}, "in_rev-vdW-DF2": {"space_group": "Pnma (62)", "volume_in_Å³_an_atom": 39.27, "shortest_distances_in_Å": {"I–Ta": 2.656}, "structure": {"cell": {"a_Å": 14.104, "b_Å": 20.193, "c_Å": 6.619, "alpha": 90.0, "beta": 90.0, "gamma": 90.0}, "fractional_positions": "Ta 0.1256 0.1397 0.5005; Ta 0.1256 0.3603 0.5005; Ta 0.8744 0.8603 0.4995; Ta 0.6256 0.1397 0.9995; Ta 0.3744 0.8603 0.0005; Ta 0.3744 0.6397 0.0005; Ta 0.8744 0.6397 0.4995; Ta 0.6256 0.3603 0.9995; I 0.0413 0.4438 0.2479; I 0.2965 0.7500 0.2339; I 0.7093 0.0561 0.7459; I 0.0479 0.2500 0.2668; I 0.4587 0.9438 0.7479; I 0.2828 0.1508 0.2634; I 0.5479 0.2500 0.2332; I 0.5316 0.8488 0.2376; I 0.7172 0.8492 0.7366; I 0.9684 0.3488 0.7376; I 0.4521 0.7500 0.7668; I 0.7828 0.3492 0.2366; I 0.0316 0.6512 0.2624; I 0.2172 0.8492 0.7634; I 0.2093 0.0561 0.7541; I 0.2828 0.3492 0.2634; I 0.2907 0.9439 0.2541; I 0.5413 0.4438 0.2521; I 0.2093 0.4439 0.7541; I 0.2907 0.5561 0.2541; I 0.2035 0.2500 0.7339; I 0.7828 0.1508 0.2366; I 0.7035 0.2500 0.7661; I 0.2172 0.6508 0.7634; I 0.0316 0.8488 0.2624; I 0.7965 0.7500 0.2661; I 0.4684 0.1512 0.7624; I 0.9587 0.9438 0.7521; I 0.9521 0.7500 0.7332; I 0.5413 0.0562 0.2521; I 0.7093 0.4439 0.7459; I 0.0413 0.0562 0.2479; I 0.5316 0.6512 0.2376; I 0.7172 0.6508 0.7366; I 0.4684 0.3488 0.7624; I 0.4587 0.5562 0.7479; I 0.9684 0.1512 0.7376; I 0.9587 0.5562 0.7521; I 0.7907 0.9439 0.2459; I 0.7907 0.5561 0.2459"}, "phonons": {"atoms_in_the_supercell": 96, "highest_in_cm⁻¹_with_no_LO–TO_splitting": 195, "zero_point_energy_in_eV_an_atom": 0.016, "entropy_at_298_K_in_J/K_a_mole_of_formula_units": 312.0}}, "Kohn–Sham_gap_in_eV_on_the_k-mesh,_which_can_miss_the_band_edges_or_a_crossing": {"rev-vdW-DF2": 1.01, "r²SCAN+rVV10": 1.25, "optB88-vdW": 1.02, "RPBE": 1.09}, "run_times": ["rev-vdW-DF2 relaxation of a crystal (48 atoms): 74 s on 16 vCPUs (AMD EPYC).", "rev-vdW-DF2 single point, with a search for lower electronic states (48 atoms): 98 s on 16 vCPUs (AMD EPYC).", "r²SCAN+rVV10 single point, with a search for lower electronic states (48 atoms): 107 s on 16 vCPUs (AMD EPYC).", "optB88-vdW single point, with a search for lower electronic states (48 atoms): 80 s on 16 vCPUs (AMD EPYC).", "RPBE single point, with a search for lower electronic states (48 atoms): 53 s on 16 vCPUs (AMD EPYC).", "rev-vdW-DF2 forces for phonopy's finite displacements, in the DFT code (96 atoms): 478 s on 16 vCPUs (AMD EPYC)."]}